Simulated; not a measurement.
{"formula": "Pm3Os2O10", "space_group": "C2/m", "property": "magnetic ground state among collinear orders", "method": {"name": "r²SCAN", "program": "our DFT code", "known_error": "On oxides and halides that come out as metals without a U in our tests, it told rightly whether a magnet has a net moment or is an antiferromagnet in 25 of 44, and gave moments to 32 of 38 that have no magnetic order. Its competing phases and elements may have used any of our builds. Put on one zero, their energies agreed within 0.13 meV per atom in nine of ten, but about one magnetic run in fifty ended in another state."}, "notes": ["The moments are spins alone, and a site's is that within a sphere whose radius is about 0.4 of its atom's shortest bond. That holds only a third to three quarters of a 4d or 5d ion's spin.", "A label such as O1 counts that element's sites, in the structure's order.", "The values with spin–orbit coupling rest on a further run, with no atom moved and the spins started along c. All the others leave it out. That run, and the one without it on the same k-points, are VASP's in r²SCAN, since our DFT code can't add it with our PAW files that hold 4f electrons in the core. VASP's hold them there too.", "Pm is calculated as trivalent, with its 4f electrons held in the core, so their moment and levels are left out. Its PAW file is pslibrary's, regenerated with an added f projector that was set by agreement with VASP.", "Without a U, r²SCAN can turn an insulating oxide or halide with moments into a metal.", "The ground state's values with spin–orbit coupling are our DFT code's without it, plus the changes that VASP finds in r²SCAN, since our DFT code can't add it with our PAW files that hold 4f electrons in the core.", "The magnetic orders were compared without spin–orbit coupling, which is strong on Os, and can change which is lowest.", "r²SCAN can give a metal moments that are too large, or that the real one lacks, and can choose the wrong order."], "caution": "Some of these results are doubtful; see the notes after them.", "values": {"magnetic_order_without_4f_moments": "antiferromagnetic", "kind_of_order_is_decided_in_this_method": true, "net_moment_without_4f_moments_μB_per_formula_unit": 0.0, "site_moments_without_4f_moments_μB": {"Os": [0.52, -0.52], "O1": [0.04, -0.04], "O4": [0.09, -0.09]}, "with_spin_orbit": {"sizes_of_spin_moments_without_4f_moments_μB": {"Os": 0.5}}, "without_it_on_the_same_k_points": {"sizes_of_spin_moments_without_4f_moments_μB": {"Os": 0.54}}, "list_of_orders": [{"order": "the ground state's order (spins opposed in all of the Os–Os pairs at 2.40 Å, none at 5.32 Å, all at 5.49 Å and none at 5.53 Å)", "energy_meV_per_magnetic_atom": -0.9}, {"order": "parallel spins (0.4 μB on only half of the Os)", "energy_meV_per_magnetic_atom": -0.8}, {"order": "spins opposed in none of the Os–Os pairs at 2.40 Å, none at 5.32 Å, none at 5.49 Å and all at 5.53 Å (0.2 μB on Os)", "energy_meV_per_magnetic_atom": -0.4}, {"order": "parallel spins (0.2 μB on Os)", "energy_meV_per_magnetic_atom": 0}]}, "structure": {"cell": {"a": 7.723, "b": 7.775, "c": 6.901, "beta": 115.19}, "sites": [["Pm", "2a", 0, 0, 0], ["Pm", "4h", 0, 0.2551, 0.5], ["Os", "4i", 0.3676, 0, 0.8222], ["O", "4i", 0.0926, 0, 0.7148], ["O", "4i", 0.3296, 0, 0.5258], ["O", "4i", 0.3505, 0, 0.0993], ["O", "8j", 0.1396, 0.2577, 0.2159]], "relaxed_in": "r²SCAN", "starting_structure": "a guess, made by putting other elements into another crystal's structure, and relaxing or resizing it with learned potentials"}, "ground_state": {"method": "r²SCAN", "program": "our DFT code", "energy_above_hull_meV_per_atom": 0}, "notes_on_the_results": {"notes": ["By their coarse meshes of k-points, the list's energies can be several meV off.", "Spins are opposed in all of the Os–Os pairs at 2.44 Å.", "This is the lowest state found from 14 collinear starts. The list's distances and energies, per Os, are from rougher runs with fewer k-points, on the structure relaxed from parallel spins. With the two compared states relaxed and with the full k-points, this state lies 8.8 meV per Os below the state that is the list's zero. The list leaves out further states, from +3.3 up."]}}